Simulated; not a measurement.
{"property": "nucleation of a metal on a surface: a small cluster", "metal": "Rh", "atoms": 2, "substrate": "Ru(0001), with a full layer of H in fcc hollows", "series": ["Rh clusters on Ru(0001), with a full layer of H in fcc hollows, by the number of atoms", "Clusters of 2 atoms on Ru(0001), with a full layer of H in fcc hollows, by the metal", "Clusters of 2 Rh atoms, by the substrate"], "slab": "The slab was cut from the bulk crystal, with 4 atomic layers. The lowest 2 are held at the bulk's places. Its cell has 80 atoms.", "method": "Plane-wave PAW DFT, with a dipole correction, a 3×3 k-mesh and 0.15 eV of Gaussian smearing, from which the energies are extrapolated to none. r²SCAN+rVV10 (cutoff 510 eV) chose the structures. RPBE (510 eV) and PBEsol (510 eV) relaxed those again wherever they give a value, with no wider search. All are on r²SCAN+rVV10's lattice. In the DFT code each final energy had a search for lower electronic states with collinear spins, which doesn't try every magnetic order. There is no spin–orbit, zero-point or thermal term, and no vibrations were calculated. The free atom is in each method's lowest state, which needn't be the real atom's.", "search": "The learned potentials PET-MAD-S v1.6.0 and PET-OMat-S v1.0.0 (with D3) and a third one relaxed 430 random, grown and altered starts, and any that split or came within 4.3 Å of its periodic image was dropped. r²SCAN+rVV10 at 450 eV on a 2×2 k-mesh shifted off Γ began to relax 8 of their low structures, and went on with 3, of which 2 had the full settings. A potential also chose some of the relaxations' steps, but every structure here ends on DFT's own forces (at most 0.06 eV/Å, or 0.08 in the other relaxed methods).", "definitions": "On the learned potentials most of this metal's clusters break bonds of this surface, so flat and heaped ones aren't compared. The energies are of the lowest structure that was met by relaxing clusters onto the surface, and include any reaction, so the binding against free atoms is only a lower bound. A positive binding is a gain.", "known_errors": "This method missed our own marks against measurements. In r²SCAN+rVV10, dimers' binding on metals had a median error of 47% (0.09 eV; always guessing the measured median gives 34%), too strong in 6 of 14, with the right sign in 10 of 11 changes over 0.1 eV. Lone atoms' binding, nearly all on metals, had a median error of 26% (0.53 eV; always guessing the measured median gives 15%), too strong in 21 of 26, with the right sign in 48 of 62 changes over 0.1 eV. Whether the flat cluster of six is the lower gave the observed wetting in 50 of 59 pairs, and wrongly said 'wets' in 9 and 'does not wet' in 0, while guessing that metals alone are wetted gets 50. No nitride, silica or passivated face was among these. A search of twice the effort from another seed, on 5 random pairs of this sort, ended over 0.1 eV lower for 3 of 10 structures and as much higher for 1 (by at most 0.6 eV, or 4% of that one's binding against free atoms).", "doubts": ["Some of these results are doubtful; see the notes after them."], "energies_eV": {"binding per atom, against lone adatoms": {"r²SCAN+rVV10": 0.5, "RPBE": 0.43, "PBEsol": 0.48}, "energy per atom over the bulk metal": {"r²SCAN+rVV10": 1.29, "RPBE": 1.02, "PBEsol": 1.32}, "binding per atom, against free atoms": {"r²SCAN+rVV10": 4.5, "RPBE": 3.96, "PBEsol": 5.36}}, "agreement_on_the_sign": {"binding per atom, against lone adatoms": "all 3 methods agree"}, "structures_in_r²SCAN+rVV10": {"surface_cell_ang": [[10.79, 0.0], [-5.39, 9.34]], "lowest": {"shape": "a line", "distances_between_neighbours_ang": [2.64], "each_atom's_nearest_in_the_slab_ang": ["H 1.74, H 1.75, H 1.77, Ru 2.56, Ru 2.60, Ru 2.67", "H 1.74, H 1.75, H 1.77, Ru 2.56, Ru 2.60, Ru 2.67"], "heights_over_the_clean_slab's_highest_atom_but_H_ang": [2.09, 2.09], "slab_bonds_parted": {"H–Ru": 3}, "largest_move_of_a_slab_atom_but_H_ang": 0.04, "bader_charge_e": 0.2, "atoms'_Hirshfeld_moments_muB": [0.0, 0.0], "moment_of_the_cell_muB": 0.0, "work_function_eV": 4.8, "binding_within_the_cluster_lifted_off_and_frozen_eV": 1.94, "binding_of_that_frozen_cluster_to_the_slab_eV": 7.05, "distance_to_its_periodic_image_ang": 8.1, "atoms_from_its_middle_ang": ["Rh -1.32 0.00 0.00", "Rh 1.32 0.00 0.00"], "nearest_slab_atoms_ang": ["H 1.47 -1.55 -0.76", "H -1.47 -1.56 -0.76", "H 0.00 0.20 1.13", "H 2.88 0.37 -0.75", "H -2.88 0.37 -0.75", "Ru 1.35 1.42 -2.12", "Ru -1.35 1.42 -2.12", "Ru 0.00 -0.90 -2.05", "Ru -2.70 -0.90 -2.11", "Ru 2.70 -0.90 -2.10", "H 1.34 2.95 -1.05", "H -1.34 2.95 -1.05", "H -4.05 -1.71 -1.08", "H 4.05 -1.71 -1.08"]}}, "lone_adatom": {"binding_against_the_free_atom_eV": {"r²SCAN+rVV10": 4.0, "RPBE": 3.54, "PBEsol": 4.87}, "in_r²SCAN+rVV10": {"each_atom's_nearest_in_the_slab_ang": ["H 1.75, H 1.76, H 1.76, Ru 2.66, Ru 2.66, Ru 2.66"], "heights_over_the_clean_slab's_highest_atom_but_H_ang": [2.14], "largest_move_of_a_slab_atom_but_H_ang": 0.04, "bader_charge_e": 0.05, "atoms'_Hirshfeld_moments_muB": [0.0], "moment_of_the_cell_muB": 0.0, "work_function_eV": 4.47}}, "free_atom's_unpaired_electrons": {"r²SCAN+rVV10": 3.0, "RPBE": 3.0, "PBEsol": 3.0}, "bulk_metal_cohesive_energy_eV": {"r²SCAN+rVV10": 5.79, "RPBE": 4.99, "PBEsol": 6.67}, "clean_slab_in_r²SCAN+rVV10": {"work_function_eV": 5.06}, "notes_on_the_results": {"doubts": ["On the learned potentials, bonds of the slab parted under 100% of the clusters of four that were let down on it. Such structures are many, so a lower one may well have been missed, for the lone adatom too."]}, "run_times": ["relaxations with a learned potential, and not DFT, 3 runs (81 to 82 atoms): 3 to 16 s each on one shared H100.", "search for a cluster's structures on the learned potential PET-MAD-S v1.6.0, 2 runs (81 to 82 atoms): 304 to 709 s each on 8 vCPUs (AMD EPYC).", "search for a cluster's structures on the learned potential PET-OMat-S v1.0.0, 2 runs (81 to 82 atoms): 152 to 717 s each on 8 vCPUs (AMD EPYC).", "r²SCAN+rVV10 points of a first look at a cluster, in the DFT code, 5 runs (81 to 82 atoms): 220 to 817 s each on 8 vCPUs (AMD EPYC, Intel Xeon).", "r²SCAN+rVV10 points of a first look at a cluster (first steps chosen on PET-MAD-S v1.6.0, corrected to them), in the DFT code, 4 runs (81 to 82 atoms): 333 to 594 s each on 8 vCPUs (AMD EPYC, Intel Xeon).", "r²SCAN+rVV10 points of a first look at a cluster (first steps chosen on PET-OMat-S v1.0.0, corrected to them), in the DFT code, 4 runs (81 to 82 atoms): 373 to 586 s each on 8 vCPUs (AMD EPYC, Intel Xeon).", "r²SCAN+rVV10 points that relax a cluster (first steps chosen on PET-OMat-S v1.0.0, corrected to them), in the DFT code (82 atoms): 75 s on 8 vCPUs (Intel Xeon).", "r²SCAN+rVV10 points that relax a cluster, with the search for lower states (first steps chosen on PET-OMat-S v1.0.0, corrected to them), in the DFT code (82 atoms): 1,154 s on 16 vCPUs (AMD EPYC).", "r²SCAN+rVV10 points that relax a cluster, with the search for lower states, in the DFT code, 2 runs (81 to 82 atoms): 762 to 3,027 s each on 16 vCPUs (AMD EPYC, Intel Xeon).", "RPBE points that relax a cluster, with the search for lower states (first steps chosen on PET-OMat-S v1.0.0, corrected to them), in the DFT code (82 atoms): 305 s on 16 vCPUs (AMD EPYC).", "PBEsol points that relax a cluster, with the search for lower states (first steps chosen on PET-OMat-S v1.0.0, corrected to them), in the DFT code (82 atoms): 453 s on 16 vCPUs (Intel Xeon).", "r²SCAN+rVV10 single points of a cluster lifted off its slab, with the search for lower states, in the DFT code (2 atoms): 145 s on 8 vCPUs (AMD EPYC).", "r²SCAN+rVV10 relaxation of a clean slab (80 atoms): 507 s on 16 vCPUs (AMD EPYC).", "test of whether clusters break a slab's bonds, on the learned potential PET-MAD-S v1.6.0 (84 atoms): 252 s on 4 vCPUs (AMD EPYC).", "test of whether clusters break a slab's bonds, on the learned potential PET-OMat-S v1.0.0 (84 atoms): 172 s on 4 vCPUs (AMD EPYC).", "drawing of a cluster's random starts, 5 runs (81 to 83 atoms): 2 to 3 s each on 4 vCPUs (AMD EPYC).", "r²SCAN+rVV10 points that relax a cluster (first steps chosen on PET-MAD-S v1.6.0, corrected to them), in the DFT code (81 atoms): 46 s on 8 vCPUs (AMD EPYC).", "RPBE relaxation of a clean slab, 2 runs (80 atoms): 26 to 483 s each on 16 vCPUs (AMD EPYC).", "RPBE points that relax a cluster, with the search for lower states, in the DFT code (81 atoms): 459 s on 16 vCPUs (Intel Xeon).", "PBEsol relaxation of a clean slab, 2 runs (80 atoms): 29 to 568 s each on 16 vCPUs (AMD EPYC).", "PBEsol points that relax a cluster, with the search for lower states, in the DFT code (81 atoms): 308 s on 16 vCPUs (AMD EPYC).", "r²SCAN+rVV10 single point of a clean slab, with the search for lower states, in the DFT code (80 atoms): 492 s on 16 vCPUs (AMD EPYC).", "r²SCAN+rVV10 states of a free atom in the DFT code (1 atoms): 51 s on 8 vCPUs (AMD EPYC).", "r²SCAN+rVV10 relaxation of a bulk metal in the DFT code (1 atoms): 11 s on 8 vCPUs (AMD EPYC).", "RPBE single point of a clean slab, with the search for lower states, in the DFT code (80 atoms): 256 s on 16 vCPUs (AMD EPYC).", "RPBE states of a free atom in the DFT code (1 atoms): 24 s on 8 vCPUs (AMD EPYC).", "RPBE relaxation of a bulk metal in the DFT code (1 atoms): 8 s on 8 vCPUs (AMD EPYC).", "PBEsol single point of a clean slab, with the search for lower states, in the DFT code (80 atoms): 253 s on 16 vCPUs (AMD EPYC).", "PBEsol states of a free atom in the DFT code (1 atoms): 18 s on 8 vCPUs (AMD EPYC).", "PBEsol relaxation of a bulk metal in the DFT code (1 atoms): 8 s on 8 vCPUs (AMD EPYC)."]}